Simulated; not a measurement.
{"formula": "Ti5FeIr6", "space_group": "Immm", "property": "orbital make-up of the electronic states", "method": {"name": "r²SCAN, with Löwdin's projections of the states", "program": "our DFT code", "known_error": "In our tests on 61 crystals, our DFT code and VASP agreed within 0.05 eV on a centre and 1 point on a share nine times in ten, but another choice of orbitals often changes a share by 10 to 60% of itself, and typically moves a centre by 0.1 eV, or by 0.3 for an early metal's d and 0.7 for a metal's p."}, "notes": ["Our DFT code projects the states on free atoms' orbitals, made orthogonal by Löwdin's method, and our own script averages over energy, so counts and shares are approximate.", "A shell's centre is the mean energy of the middle 80% of its filled states, over all its element's atoms, and its marks are the means around their 10% and 90% points. Its count includes its share of the bonds, so a formally empty shell has one too.", "Energies are from the Fermi level, and states are counted down to −12 eV, or −17 for Ti 3d. A shell may have gaps between its marks, so its centre is a mean and needn't be a level. Weight in a distant band can pull a mark far out, and the centre too.", "Densities of states are of both spins, and are converged to about 5%, except beside narrow peaks and in dips. Those at the Fermi level are averaged over about 0.1 eV, so beside a steep edge they take in its tail.", "The rest of the states lies in shells that aren't named, such as most elements' outer s, or in no orbital, as between the atoms. Most metals' empty p shells aren't projected on, so their neighbours' counts and shares take in part of that weight.", "These states are calculated without spin–orbit coupling, which would split Ir 5d.", "The remaining notes are on the crystal's structure and ground state.", "r²SCAN can give a metal moments that are too large, or that the real one lacks, and can choose the wrong order."], "caution": "The crystal's structure or ground state is in some doubt; see the notes after the results.", "structure": {"cell": {"a": 4.137, "b": 6.918, "c": 12.262}, "sites": [["Ti", "2a", 0, 0, 0], ["Ti", "4i", 0, 0, 0.3576], ["Ti", "4j", 0.5, 0, 0.1816], ["Fe", "2d", 0.5, 0, 0.5], ["Ir", "4h", 0, 0.2783, 0.5], ["Ir", "8l", 0, 0.2345, 0.1676]], "relaxed_in": "r²SCAN", "starting_structure": "a guess, made by putting other elements into another crystal's structure, and relaxing or resizing it with learned potentials"}, "values": {"filled_shells": {"Ti 3d": {"electrons_per_atom": 2.8, "centre_eV": -2.99, "lower_mark_eV": -5.5, "upper_mark_eV": -0.6}, "Fe 3d": {"electrons_per_atom": 6.6, "centre_eV": -2.91, "lower_mark_eV": -4.9, "upper_mark_eV": -0.7}, "Ir 5d": {"electrons_per_atom": 8.0, "centre_eV": -3.56, "lower_mark_eV": -5.4, "upper_mark_eV": -1.6}}, "states_at_the_fermi_level_per_eV_per_atom": 0.45, "mean_states_per_eV_per_atom_in_ranges_from_the_fermi_level": {"−1.5 to 0 eV": 0.61, "−0.3 to 0 eV": 0.47, "0 to 0.3 eV": 0.49, "0 to 1.5 eV": 1.07}, "shares_at_the_fermi_level_percent": {"Ti 3d": 48, "Ir 5d": 25, "Fe 3d": 10, "the rest": 18}, "states_at_the_fermi_level_per_eV_per_atom_of_its_element": {"Ti 3d": 0.52, "Fe 3d": 0.55, "Ir 5d": 0.22}}, "ground_state": {"method": "r²SCAN", "program": "our DFT code", "energy_above_hull_meV_per_atom": 0, "magnetic_order": "ferromagnetic", "kind_of_order_is_decided_in_this_method": false}, "notes_on_the_results": {"notes": ["Within 1.5 eV of the Fermi level the density of states, per eV and atom and averaged over about 0.1 eV, is highest (1.84) at +1.40 eV. Within 1.5 eV of the Fermi level it is lowest (0.44) at +0.30 eV.", "The remaining notes are on the crystal's structure and ground state.", "The magnetic order is undecided, since the lowest states are too close to rank with confidence."]}, "run_times": {"this_property": ["Our DFT code, r²SCAN single point with density of states (12 atoms, 9×9×9 k-mesh, 17×17×17 k-mesh for the density of states, spin-polarised): 2.5 min on 16 vCPUs (AMD EPYC)."]}}